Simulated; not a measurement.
{"formula": "Sc7CCl12", "space_group": "R3", "property": "plasma frequency and Fermi velocity", "method": {"name": "r²SCAN", "program": "The DFT code and BoltzTraP2 26.3.1", "known_error": "In our tests on 28 metals, its plasma frequencies missed the measured ones by 13% in the median and were mostly too high, most of all in the magnets Fe and FeSn, at 1.7 and 2.6 times the measured."}, "notes": ["BoltzTraP2 interpolated the bands from 239 irreducible k-points. The sums over the Fermi surface are at 300 K, without spin–orbit coupling. The plasma frequency is Drude's, unscreened. All electrons are taken to have one mean free path λ, which isn't calculated. Correlations that make electrons heavier are left out.", "These are the figures of the magnetic order that is given, and can change much with that order.", "The remaining notes are on the crystal's structure and ground state.", "Without a U, r²SCAN can turn an insulating oxide or halide with moments into a metal.", "r²SCAN can give a metal moments that are too large, or that the real one lacks, and can choose the wrong order."], "caution": "The crystal's structure or ground state is in some doubt; see the notes after the results.", "values": {"plasma_frequency_eV": 0.66, "rms_fermi_velocity_1e5_m_per_s": 1.15, "resistivity_times_mean_free_path_1e-16_ohm_m2": 136, "lowest_plasma_frequency_eV": 0.59, "highest_plasma_frequency_eV": 0.78, "resistivity_times_mean_free_path_along_best_axis_1e-16_ohm_m2": 104, "resistivity_times_mean_free_path_along_worst_axis_1e-16_ohm_m2": 162, "spin_polarisation_of_current_percent": -100}, "structure": {"cell": {"a": 13.012, "c": 8.823}, "sites": [["Sc", "3a", 0, 0, 0], ["Sc", "9b", 0.0427, 0.1568, 0.3278], ["Sc", "9b", 0.1617, 0.1176, 0.6206], ["C", "3a", 0, 0, 0.4815], ["Cl", "9b", 0.0245, 0.5843, 0.1394], ["Cl", "9b", 0.0484, 0.1728, 0.8127], ["Cl", "9b", 0.1043, 0.3583, 0.1484], ["Cl", "9b", 0.1856, 0.1336, 0.1446]], "relaxed_in": "r²SCAN", "starting_structure": "a guess, made by putting other elements into another crystal's structure, and relaxing or resizing it with learned potentials"}, "ground_state": {"method": "r²SCAN", "program": "dft", "energy_above_hull_meV_per_atom": 0, "magnetic_order": "ferrimagnetic", "kind_of_order_is_decided_in_this_method": false}, "notes_on_the_results": {"notes": ["The plasma frequency is 0.59 eV in the ab plane and 0.78 along c, with a root mean square of 0.66.", "The resistivity times λ is 162 × 10⁻¹⁶ Ω m² in the ab plane and 104 along c, with a harmonic mean of 136.", "The mean plasma frequency is 0.03 eV for the majority spin and 0.66 eV for the minority spin, which add in squares. In these sums the two spins have 0.00 and 0.27 states per eV and atom. With one relaxation time, the current's spin polarisation is 100%, in favour of the minority spin.", "The remaining notes are on the crystal's structure and ground state.", "The magnetic order is undecided, since the lowest states are too close to rank with confidence.", "The Sc ions lie on a symmetry axis and, by a rough count from the net moment, may have their d level partly filled. Uniform strains that split it led to no clearly lower state, but no run started from a Jahn–Teller distortion that alternates from ion to ion. So r²SCAN could have missed a gap that needs such a distortion, or an order of the orbitals or charges."]}, "run_times": {"this_property": ["r²SCAN single point with band energies, 5 runs (20 atoms, 256 k-points, spin-polarised): from 44 s (bands at 40 k-points) to 3.5 min (bands at 320 k-points) on 16 vCPUs (AMD EPYC), summing to 9.6 min.", "BoltzTraP2, band interpolation and Boltzmann transport, 3 runs (20 atoms, 9 bands): from 3 s (40 irreducible k-points) to 4 s (239 irreducible k-points) on 4 vCPUs (Intel Xeon), summing to 10 s.", "Together these used 2.6 vCPU-hours."]}}